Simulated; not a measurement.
{"property": "nucleation of a metal on a surface: a small cluster, flat against heaped", "metal": "Mo", "atoms": 4, "substrate": "α-cristobalite SiO₂(101) with 4.9 Cl per nm²", "series": ["Mo clusters on α-cristobalite SiO₂(101) with 4.9 Cl per nm², by the number of atoms", "Clusters of 4 atoms on α-cristobalite SiO₂(101) with 4.9 Cl per nm², by the metal", "Clusters of 4 Mo atoms, by the substrate"], "slab": "The slab was cut from the bulk crystal, with two sheets of tetrahedra. Its lowest layers are held at the bulk's places, and their cut bonds are capped with H. Its top was annealed with the learned potential PET-MAD-S 1.6, and r²SCAN+rVV10 then chose among several forms. Its cell has 104 atoms.", "method": "Plane-wave PAW DFT, with a dipole correction, a 2×2 k-mesh and 0.03 eV of Gaussian smearing, from which the energies are extrapolated to none. r²SCAN+rVV10 (cutoff 570 eV) chose the structures. PBEsol (510 eV) and rev-vdW-DF2 (510 eV) relaxed those again wherever they give a value, with no wider search. All are on r²SCAN+rVV10's lattice. HSE06+D3(BJ) (510 eV) gives single points on r²SCAN+rVV10's structures. In the DFT code each final energy had a search for lower electronic states with collinear spins, which doesn't try every magnetic order. There is no spin–orbit, zero-point or thermal term, and no vibrations were calculated. The free atom is in each method's lowest state, which needn't be the real atom's.", "search": "The learned potentials PET-MAD-S v1.6.0 and PET-OMat-S v1.0.0 (with D3) and a third one relaxed 450 random, grown and altered starts, and any that split or came within 4.3 Å of its periodic image was dropped. r²SCAN+rVV10 at 450 eV on a 1×1 k-mesh shifted off Γ began to relax 21 of their low structures, and went on with 10, of which 4 had the full settings. A potential also chose some of the relaxations' steps, but every structure here ends on DFT's own forces (at most 0.06 eV/Å, or 0.08 in the other relaxed methods).", "definitions": "A cluster is heaped if an atom sits on top of others, or stands over 1.2 Å above one and clearly further from the slab, so an upright one counts. Any other is called flat, and can be tilted, puckered or even three-dimensional. Either may be a saddle. One under which a bond of the slab has parted counts apart, as reacted. Reactions, alloying and defects weren't searched for. But for their difference, the energies are of the lower of flat and heaped, and a positive binding is a gain.", "known_errors": "This method missed our own marks against measurements. In r²SCAN+rVV10, dimers' binding on metals had a median error of 47% (0.09 eV; always guessing the measured median gives 34%), too strong in 6 of 14, with the right sign in 10 of 11 changes over 0.1 eV. Lone atoms' binding, nearly all on metals, had a median error of 26% (0.53 eV; always guessing the measured median gives 15%), too strong in 21 of 26, with the right sign in 48 of 62 changes over 0.1 eV. Whether the flat cluster of six is the lower gave the observed wetting in 50 of 59 pairs, and wrongly said 'wets' in 9 and 'does not wet' in 0, while guessing that metals alone are wetted gets 50. No nitride, silica or passivated face was among these. A search of twice the effort from another seed, on 25 random pairs of this sort, ended over 0.1 eV lower for 8 of 129 structures and as much higher for 1 (by at most 1.2 eV, or 11% of that one's binding against free atoms). It found 6 forms that the first hadn't, and missed 3. With a denser mesh (and a metal one layer thicker) or a wider sheet, the binding per atom of 12 clusters of four against free atoms moved by at most 0.09 eV (2%). Heaped less flat moved by at most 0.11 eV (10% of its mean size), but for one case whose new search missed the lowest heap, by 2.0 eV.", "doubts": ["Some of these results are doubtful; see the notes after them."], "energies_eV": {"binding per atom, against lone adatoms": {"r²SCAN+rVV10": 2.14, "PBEsol": 3.48, "rev-vdW-DF2": 3.12, "HSE06+D3(BJ)": 1.82}, "binding of the last atom, against a lone adatom": {"r²SCAN+rVV10": 4.32, "PBEsol": 6.02, "rev-vdW-DF2": 5.45}, "energy per atom over the bulk metal": {"r²SCAN+rVV10": 3.61, "PBEsol": 3.54, "rev-vdW-DF2": 3.4}, "binding per atom, against free atoms": {"r²SCAN+rVV10": 2.38, "PBEsol": 3.58, "rev-vdW-DF2": 3.35, "HSE06+D3(BJ)": 2.22}, "binding against two clusters, of 2 and 2 atoms": {"r²SCAN+rVV10": 3.53, "PBEsol": 4.64, "rev-vdW-DF2": 3.86, "HSE06+D3(BJ)": 2.89}}, "agreement_on_the_sign": {"binding per atom, against lone adatoms": "all 4 methods agree"}, "changes_of_form": ["In PBEsol the flat cluster became heaped.", "In rev-vdW-DF2 the flat cluster became heaped.", "Of the flat structures that r²SCAN+rVV10 followed, 5 reacted with the surface and 2 became heaped. So the one that is given may be barely stable, or a saddle."], "reacted_over_the_lowest_intact_in_r²SCAN+rVV10_eV": -2.25, "structures_in_r²SCAN+rVV10": {"surface_cell_ang": [[12.86, 0.0], [-2.05, 12.69]], "flat": {"shape": "planar", "raised_atoms": 0, "distances_between_neighbours_ang": [2.06, 2.07, 2.47, 3.07, 3.11], "each_atom's_nearest_in_the_slab_ang": ["Cl 3.41", "Cl 2.78", "Cl 2.83", "Cl 3.48"], "heights_over_the_clean_slab's_highest_atom_but_H_ang": [1.74, 1.35, 1.8, 1.81], "largest_move_of_a_slab_atom_but_H_ang": 0.3, "bader_charge_e": 0.14, "atoms'_Hirshfeld_moments_muB": [2.4, -1.5, 1.5, -2.4], "moment_of_the_cell_muB": 0.0, "highest_filled_and_lowest_empty_level_on_the_mesh_from_the_vacuum_eV": [-3.86, -2.72], "binding_within_the_cluster_lifted_off_and_frozen_eV": 7.01, "binding_of_that_frozen_cluster_to_the_slab_eV": 0.77, "distance_to_its_periodic_image_ang": 9.0, "atoms_from_its_middle_ang": ["Mo 1.40 -1.85 0.06", "Mo 1.17 0.17 -0.32", "Mo -1.23 -0.19 0.12", "Mo -1.34 1.87 0.14"], "nearest_slab_atoms_ang": ["Cl 2.80 1.39 -2.21", "Cl -2.85 -1.63 -1.70"]}, "heaped": {"shape": "three-dimensional", "raised_atoms": 2, "distances_between_neighbours_ang": [2.19, 2.19, 2.23, 2.32, 2.89, 3.06], "each_atom's_nearest_in_the_slab_ang": ["O 2.24, Si 2.50", "Si 3.87", "Cl 4.12", "Cl 2.54, Cl 2.78, Si 2.80"], "heights_over_the_clean_slab's_highest_atom_but_H_ang": [0.26, 2.03, 2.74, 0.69], "largest_move_of_a_slab_atom_but_H_ang": 1.33, "bader_charge_e": 0.92, "atoms'_Hirshfeld_moments_muB": [-0.3, 0.3, -0.5, 0.4], "moment_of_the_cell_muB": 0.0, "highest_filled_and_lowest_empty_level_on_the_mesh_from_the_vacuum_eV": [-3.8, -2.78], "binding_within_the_cluster_lifted_off_and_frozen_eV": 7.22, "binding_of_that_frozen_cluster_to_the_slab_eV": 2.31, "distance_to_its_periodic_image_ang": 10.2, "atoms_from_its_middle_ang": ["Mo 0.76 0.57 -1.17", "Mo 1.31 -0.59 0.60", "Mo -0.67 0.16 1.31", "Mo -1.40 -0.14 -0.74"], "nearest_slab_atoms_ang": ["O 1.40 0.16 -3.27", "Si 0.01 -0.91 -3.03", "Cl -1.40 -2.46 -1.79", "Cl -3.66 1.33 -1.42", "Cl 1.45 3.38 -1.76", "O -1.16 -0.10 -3.89"]}, "reacted": {"shape": "three-dimensional", "distances_between_neighbours_ang": [2.11, 2.15, 2.5, 2.51, 2.94, 3.14], "each_atom's_nearest_in_the_slab_ang": ["O 2.15", "Si 2.54, Cl 2.67", "O 2.48, Cl 2.72", "Cl 2.30, Cl 2.59"], "heights_over_the_clean_slab's_highest_atom_but_H_ang": [0.15, 0.29, -0.09, 1.57], "slab_bonds_parted": {"Cl–Si": 2}, "largest_move_of_a_slab_atom_but_H_ang": 4.54, "bader_charge_e": 2.32, "atoms'_Hirshfeld_moments_muB": [-0.8, 0.6, 1.0, -0.7], "moment_of_the_cell_muB": 0.0, "highest_filled_and_lowest_empty_level_on_the_mesh_from_the_vacuum_eV": [-4.79, -3.71], "distance_to_its_periodic_image_ang": 10.2, "atoms_from_its_middle_ang": ["Mo 0.89 -1.33 -0.33", "Mo 1.32 0.76 -0.19", "Mo -1.39 -0.31 -0.57", "Mo -0.83 0.88 1.09"], "nearest_slab_atoms_ang": ["O 1.09 -2.09 -2.33", "Cl -2.33 2.61 1.36", "O -2.63 0.89 -2.36", "Si 1.26 1.31 -2.66", "Cl 1.06 -0.56 2.12", "Cl -4.08 -0.73 -0.53", "Si -0.35 -3.11 -2.09", "O -1.55 -2.17 -2.83", "Si -4.00 0.02 -2.46", "O 2.22 0.13 -3.34", "O -0.23 1.09 -3.41", "Si 2.01 -1.45 -3.52"]}}, "states_in_HSE06+D3(BJ)": {"flat": {"moment_of_the_cell_muB": 0.0, "highest_filled_and_lowest_empty_level_on_the_mesh_from_the_vacuum_eV": [-3.86, -2.45]}, "heaped": {"moment_of_the_cell_muB": 0.0, "highest_filled_and_lowest_empty_level_on_the_mesh_from_the_vacuum_eV": [-3.92, -2.48]}, "clean slab": {"band_edges_from_the_vacuum_on_a_2x2_mesh_through_Gamma_eV": [-9.26, -1.52]}}, "lone_adatom": {"binding_against_the_free_atom_eV": {"r²SCAN+rVV10": 0.24, "PBEsol": 0.11, "rev-vdW-DF2": 0.24, "HSE06+D3(BJ)": 0.4}, "in_r²SCAN+rVV10": {"each_atom's_nearest_in_the_slab_ang": ["Cl 3.55"], "heights_over_the_clean_slab's_highest_atom_but_H_ang": [1.04], "largest_move_of_a_slab_atom_but_H_ang": 0.08, "bader_charge_e": 0.09, "atoms'_Hirshfeld_moments_muB": [5.7], "moment_of_the_cell_muB": 6.0, "highest_filled_and_lowest_empty_level_on_the_mesh_from_the_vacuum_eV": [-4.47, -1.97]}}, "free_atom's_unpaired_electrons": {"r²SCAN+rVV10": 6.0, "PBEsol": 6.0, "rev-vdW-DF2": 6.0, "HSE06+D3(BJ)": 6.0}, "bulk_metal_cohesive_energy_eV": {"r²SCAN+rVV10": 5.99, "PBEsol": 7.12, "rev-vdW-DF2": 6.76}, "clean_slab_in_r²SCAN+rVV10": {"band_edges_from_the_vacuum_on_a_2x2_mesh_through_Gamma_eV": [-8.56, -1.8]}, "other_runs": "Those of the lone adatom, the clean slab and the other references are in this pair's record of two atoms, and each smaller cluster's in its own.", "notes_on_the_results": {"doubts": ["With 4 Mo, a flat structure that was about 1.0 eV lower on the rough settings didn't keep that form as it was relaxed further. So the flat one that is left lies high, and the energies that would rest on it are left out.", "With 1, 2, 3 and 4 Mo a reacted structure lies lower in r²SCAN+rVV10, so the intact ones that the energies use are only metastable."]}, "run_times": ["relaxations with a learned potential, and not DFT, 5 runs (108 atoms): 1 to 14 s each on one shared H100.", "search for a cluster's structures on the learned potential PET-MAD-S v1.6.0 (108 atoms): 835 s on 8 vCPUs (AMD EPYC).", "search for a cluster's structures on the learned potential PET-OMat-S v1.0.0 (108 atoms): 526 s on 8 vCPUs (Intel Xeon).", "r²SCAN+rVV10 points of a first look at a cluster, in the DFT code, 10 runs (108 atoms): 311 to 923 s each on 8 vCPUs (AMD EPYC, AMD EPYC 9755, Intel Xeon).", "r²SCAN+rVV10 points of a first look at a cluster (first steps chosen on PET-OMat-S v1.0.0, corrected to them), in the DFT code, 6 runs (108 atoms): 347 to 927 s each on 8 vCPUs (AMD EPYC 9755, Intel Xeon).", "r²SCAN+rVV10 points of a first look at a cluster (first steps chosen on PET-MAD-S v1.6.0, corrected to them), in the DFT code, 5 runs (108 atoms): 308 to 1,113 s each on 8 vCPUs (AMD EPYC, AMD EPYC 9755, Intel Xeon).", "r²SCAN+rVV10 points that relax a cluster (first steps chosen on PET-MAD-S v1.6.0, corrected to them), in the DFT code, 2 runs (108 atoms): 845 to 958 s each on 8 vCPUs (AMD EPYC 9755, Intel Xeon).", "r²SCAN+rVV10 points that relax a cluster, in the DFT code, 5 runs (108 atoms): 203 to 927 s each on 8 vCPUs (AMD EPYC 9755, Intel Xeon).", "r²SCAN+rVV10 points that relax a cluster, with the search for lower states, in the DFT code, 4 runs (108 atoms): 1,105 to 3,005 s each on 16 vCPUs (AMD EPYC 9755, Intel Xeon, Intel Xeon 6975P-C).", "r²SCAN+rVV10 points that relax a cluster (first steps chosen on PET-OMat-S v1.0.0, corrected to them), in the DFT code, 3 runs (108 atoms): 1,894 to 4,164 s each on 8 vCPUs (AMD EPYC 9755, Intel Xeon).", "r²SCAN+rVV10 points that relax a cluster, with the search for lower states (first steps chosen on PET-OMat-S v1.0.0, corrected to them), in the DFT code (108 atoms): 1,959 s on 16 vCPUs (Intel Xeon).", "PBEsol points that relax a cluster, with the search for lower states (first steps chosen on PET-OMat-S v1.0.0, corrected to them), in the DFT code (108 atoms): 1,083 s on 16 vCPUs (AMD EPYC).", "PBEsol points that relax a cluster, with the search for lower states, in the DFT code, 2 runs (108 atoms): 417 to 2,240 s each on 16 vCPUs (Intel Xeon).", "rev-vdW-DF2 points that relax a cluster, with the search for lower states (first steps chosen on PET-OMat-S v1.0.0, corrected to them), in the DFT code (108 atoms): 1,080 s on 16 vCPUs (Intel Xeon).", "rev-vdW-DF2 points that relax a cluster, with the search for lower states, in the DFT code, 2 runs (108 atoms): 732 to 1,407 s each on 16 vCPUs (Intel Xeon).", "HSE06+D3(BJ) single point of a cluster on its slab, with the search for lower states, in the DFT code, 2 runs (108 atoms): 124 to 149 s each on one H100.", "r²SCAN+rVV10 single points of a cluster lifted off its slab, with the search for lower states, in the DFT code, 2 runs (4 atoms): 369 to 437 s each on 8 vCPUs (AMD EPYC 9755)."]}